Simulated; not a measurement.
{"title": "Ordered monolayers of R–SH (R = butyl) on bare β-Ga₂O₃(010)", "method": "Plane-wave PAW DFT in VASP 6.6.1, at 0 K with no vibrations. rev-vdW-DF2 relaxed the structures, and r²SCAN+rVV10, optB88-vdW and BEEF-vdW are single points on those. The three vdW-DFs use VASP's recommended PAW datasets at 500 eV, and r²SCAN+rVV10 harder ones at 600 eV. The single points have real-space projectors, a dipole correction and on a metal a finer mesh of k-points than the relaxations. Smearing is Gaussian, of 0.15 eV on a metal and otherwise 0.03, and energies are extrapolated to none. At each density, rigid molecules with extended chains were packed from random starts, the learned potential PET-MAD-S with D3 relaxed and varied the best of those, and DFT relaxed the lowest few. The free molecule is the lowest of up to four conformers, with its chain extended. A second search on the potential began from the lowest arrangements of the heads and their protons that it had found with ethyl tails. Where a layer seemed to lie too high it had a further start, which was built from a like layer with another tail or on a like face, or came from a longer search on the potential.", "known_errors": "This kind of calculation missed our marks against measured monolayers, each of which was compared at its measured density, or else at the one with the lowest energy per molecule. For 33 layers the change of work function was off by 0.5 to 0.6 eV (69 to 87%, by the functional), mostly too negative, which is about as poor as guessing one value. Only 8 of those were measured from a clean face, and there rev-vdW-DF2 was off by 0.4 eV (56%). The tilts of 22 were off by 23° (109%), mostly too large. The thicknesses of 13 were off by 18%, and the densities of 18 by 19%, both mostly too small. The energies are unchecked. A second, harder search of 55 random layers found a packing over 0.1 eV lower for 3 of them, by up to 0.3 eV (16%). It moved their changes of work function, which depend strongly on the packing, by about 0.14 eV (12%) on average, and by up to 1.6 eV. Finer k-points moved 16 layers' energies by at most 0.02 eV (0.3% on average). The layer is a perfect crystal with at most three molecules in its cell, on a flat face. So small a cell can space the heads unevenly, which overstates a layer's crowding. A real layer has disordered chains, domains and pinholes, and may rebuild the face, as thiolates do on Cu, Ag and Au by binding adatoms. The search started from the stated form of the head, with acidic protons free to move, so another form may be lower. No barrier to forming the layer, or to its falling apart, was calculated. The energies leave out the entropy that a gas loses on binding, and any solvent, so they don't by themselves say which density forms. ", "face": {"name": "bare β-Ga₂O₃(010)", "made": "The slab was cut from the bulk crystal, with 6 planes, of which the lowest 2 are held. Its back is bare and relaxed. It keeps the lattice constants of r²SCAN+rVV10, and was relaxed again in each layer's own cell.", "known_error": "The values are for the face as it was prepared, unless a doubt says otherwise. "}, "molecule": {"formula": "C₄H₁₀S", "smiles": "SCCCC", "R": "butyl"}, "equation": "R–SH → RS* + H*", "notation": "* marks what is on the face, and a negative energy is downhill from the clean face and the gas. The H* is on one of the face's anions. A tilt is from the face's normal, and the thickness runs from the clean face's highest atom to each molecule's highest, both other than H, and is averaged over the cell's molecules. The change of work function is that of the vacuum level over the face, against that under the slab. It leaves out band bending.", "layers": [{"molecules_per_nm²": 4.37, "area_per_molecule_Å²": 22.9, "molecules_in_the_cell": 3, "k_points": "2×3", "energy_per_area_in_rev-vdW-DF2_eV_per_nm²": -9.7, "tilt_of_each_tail_degrees": [48, 28, 25], "thickness_Å": 6.0, "gauche_bonds_within_the_cell's_tails": 0, "each_molecule's_bonds_to_the_face_Å": ["S–Ga 2.32, S–Ga 2.56", "S–Ga 2.26", "S–Ga 2.29, S–Ga 2.40"], "packings_relaxed_with_the_potential": 411, "DFT's_other_packings_above_it_eV_per_molecule": [0.04, 0.24, 0.3], "notes_on_the_results": {"doubts": ["One of the face's Ga has moved by 2.7 Å under the layer, and the values include that change of the face."]}}, {"molecules_per_nm²": 2.91, "area_per_molecule_Å²": 34.4, "molecules_in_the_cell": 2, "k_points": "2×3", "energy_per_area_in_rev-vdW-DF2_eV_per_nm²": -7.4, "tilt_of_each_tail_degrees": [51, 61], "thickness_Å": 4.9, "gauche_bonds_within_the_cell's_tails": 0, "each_molecule's_bonds_to_the_face_Å": ["S–Ga 2.26", "S–Ga 2.32, S–Ga 2.40"], "packings_relaxed_with_the_potential": 354, "DFT's_other_packings_above_it_eV_per_molecule": [0.0, 0.07]}, {"molecules_per_nm²": 1.46, "area_per_molecule_Å²": 68.7, "molecules_in_the_cell": 1, "k_points": "2×3", "energy_per_area_in_rev-vdW-DF2_eV_per_nm²": -4.4, "tilt_of_each_tail_degrees": [78], "thickness_Å": 3.7, "gauche_bonds_within_the_cell's_tails": 0, "each_molecule's_bonds_to_the_face_Å": ["S–Ga 2.33, S–Ga 2.45"], "packings_relaxed_with_the_potential": 175, "DFT's_other_packings_above_it_eV_per_molecule": [0.0, 0.01, 0.06]}], "between_the_densities": {"molecules_per_nm²_with_the_lowest_energy_per_molecule": {"rev-vdW-DF2": 1.46, "r²SCAN+rVV10": 1.46, "optB88-vdW": 1.46, "BEEF-vdW": 1.46}, "one_density_is_within_0.05_eV_of_the_lowest_in_every_method": true, "energy_of_each_added_molecule_eV": {"from 1.46 to 2.91 per nm²": {"rev-vdW-DF2": -2.1, "r²SCAN+rVV10": -2.3, "optB88-vdW": -2.3, "BEEF-vdW": -1.8}, "from 2.91 to 4.37 per nm²": {"rev-vdW-DF2": -1.5, "r²SCAN+rVV10": -1.7, "optB88-vdW": -1.8, "BEEF-vdW": -1.2}}, "note": "An added molecule's energy is a small difference between two layers, which magnifies their errors several times."}, "structure_of_one_layer": {"molecules_per_nm²": 4.37, "cell_Å": [[2.884, 11.854, 0.0], [-5.797, 0.0, 0.0], [0.0, 0.0, 36.0]], "atoms_Å": ["Ga -2.88 7.38 1.37 held", "Ga -0.05 4.48 1.37 held", "Ga 1.46 10.06 1.40 held", "Ga -4.38 1.80 1.40 held", "O -1.26 7.88 1.00 held", "O -1.66 3.98 1.00 held", "O 1.37 8.22 1.04 held", "O -4.30 3.64 1.04 held", "O -4.34 0.07 1.01 held", "O 1.42 11.79 1.01 held", "Ga -1.46 0.98 2.49 held", "Ga -1.47 10.88 2.49 held", "Ga -2.79 4.06 2.47 held", "Ga -0.13 7.80 2.47 held", "O 0.07 2.01 2.72 held", "O -2.99 9.85 2.72 held", "O -2.98 2.07 2.68 held", "O 0.05 9.79 2.68 held", "O 0.10 5.85 2.57 held", "O -3.03 6.01 2.57 held", "Ga -2.93 6.91 4.24", "Ga -0.02 4.89 4.20", "Ga 1.57 9.95 4.25", "Ga -4.46 1.92 4.26", "O -1.32 7.80 4.09", "O -1.68 4.10 4.16", "O 1.31 7.97 4.15", "O -4.24 3.89 4.14", "O -4.31 -0.01 4.13", "O -1.50 0.01 4.12", "Ga -1.48 1.04 5.65", "Ga -1.43 10.84 5.69", "Ga -2.86 4.04 5.76", "Ga -0.13 7.85 5.60", "O 0.11 1.95 5.72", "O -3.00 9.87 5.74", "O -3.04 2.06 5.73", "O 0.15 9.82 5.70", "O 0.05 5.95 5.71", "O -2.93 5.97 5.83", "Ga -2.86 6.97 7.40", "Ga 0.09 4.94 7.26", "Ga 1.61 9.98 7.26", "Ga -4.56 1.94 7.33", "O -1.30 7.94 7.20", "O -1.53 4.02 7.31", "O 1.37 7.99 7.22", "O -4.27 3.85 7.14", "O -1.40 11.84 7.27", "O -1.46 0.02 7.23", "Ga -1.57 2.83 8.72", "Ga -1.20 10.91 8.86", "Ga -1.53 5.92 9.96", "Ga 0.00 7.92 8.58", "O -0.16 1.70 8.65", "O -2.82 9.88 8.77", "O -3.22 2.04 8.80", "O 0.28 9.79 8.75", "O -0.03 5.98 8.81", "O -3.05 6.37 9.12", "S -0.69 7.79 11.05", "C 0.79 7.01 11.85", "C 1.63 8.01 12.64", "C 2.60 7.28 13.58", "C 3.50 8.23 14.38", "H 1.39 6.53 11.06", "H 0.39 6.25 12.53", "H 0.97 8.67 13.24", "H 2.19 8.66 11.96", "H 2.01 6.65 14.28", "H 3.22 6.59 12.99", "H 4.09 8.87 13.70", "H 2.90 8.89 15.03", "H 4.20 7.67 15.02", "S -4.11 0.01 10.91", "C -2.40 -0.34 11.51", "C -2.32 -0.08 13.01", "C -0.90 -0.15 13.56", "C -0.85 0.06 15.08", "H -1.69 0.30 10.97", "H -2.15 -1.39 11.28", "H -2.97 -0.81 13.54", "H -2.75 0.91 13.24", "H -0.43 -1.11 13.29", "H -0.28 0.62 13.06", "H -1.28 1.03 15.36", "H -1.41 -0.73 15.60", "H 0.19 0.03 15.45", "S -1.65 3.83 10.90", "C 0.05 3.53 11.57", "C 0.02 3.64 13.09", "C 1.42 3.48 13.69", "C 1.43 3.57 15.21", "H 0.75 4.24 11.10", "H 0.33 2.52 11.23", "H -0.65 2.86 13.50", "H -0.41 4.61 13.40", "H 1.84 2.51 13.36", "H 2.09 4.25 13.26", "H 1.03 4.54 15.55", "H 0.81 2.78 15.66", "H 2.45 3.47 15.62", "H -3.52 1.58 9.64", "H -3.37 9.96 9.58", "H -0.89 0.56 7.91"]}, "run_times": ["rev-vdW-DF2 relaxation of a molecule in VASP, with the learned potential PET-MAD-S choosing the steps, 2 runs (15 atoms): 190 to 277 s each on 32 vCPUs (AMD EPYC).", "single points of a molecule in VASP, in rev-vdW-DF2, optB88-vdW, BEEF-vdW (15 atoms): 207 s on 32 vCPUs (Intel Xeon).", "single points of a molecule in VASP, in r²SCAN+rVV10 (15 atoms): 176 s on 32 vCPUs (Intel Xeon).", "search over packings with the learned potential PET-MAD-S and D3, 12 runs (78 to 105 atoms): 316 to 883 s each on 32 vCPUs (AMD EPYC, Intel Xeon).", "rev-vdW-DF2 relaxation in VASP, with the learned potential PET-MAD-S choosing the steps, 15 runs (60 to 105 atoms): 268 to 2,196 s each on 32 vCPUs (AMD EPYC, Intel Xeon).", "single points in VASP, in rev-vdW-DF2, optB88-vdW, BEEF-vdW, 4 runs (60 to 105 atoms): 710 to 1,171 s each on 32 vCPUs (AMD EPYC, Intel Xeon).", "single points in VASP, in r²SCAN+rVV10, 4 runs (60 to 105 atoms): 2,019 to 3,349 s each on 32 vCPUs (AMD EPYC, Intel Xeon).", "single points in VASP, in rev-vdW-DF2, with spin, 3 runs (75 to 105 atoms): 630 to 775 s each on 32 vCPUs (AMD EPYC, Intel Xeon).", "search over packings with the learned potential PET-MAD-S and D3, 6 runs (69 to 75 atoms): 162 to 401 s each on 16 vCPUs (AMD EPYC, Intel Xeon)."]}